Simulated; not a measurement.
{"formula": "Al4As2O9", "space_group": "Pbam", "property": "effective masses", "method": {"name": "r²SCAN without spin–orbit coupling or phonons, as the bare bands' conductivity masses, averaged over each edge's carriers at 300 K", "program": "The DFT code and BoltzTraP2 26.3.1", "known_error": "We have no test on bands as narrow as its holes', whose masses depend strongly on the functional, and whose real carriers often hop as small polarons, while in our tests the electrons' masses of 12 semiconductors were 8% off HSE06's."}, "notes": ["A carrier's mass is the harmonic mean over directions.", "The distance to the next band is the least at one k-point, among the states within 0.1 eV of the edge.", "Coordinates of k are in the reciprocal axes of the conventional cell.", "The remaining notes are on the crystal's structure and ground state.", "The gap in r²SCAN is typically 20 to 30% too narrow, by our tests."], "values": {"electron_mass_mₑ": 0.81, "electron_masses_by_direction_mₑ": {"along a": 0.6, "along c": 0.69, "along b": 1.7}, "electron_density_of_states_mass_mₑ": 0.87, "effective_density_of_conduction_states_at_300_K_per_cm3": 2e+19, "conduction_bottom_at": "zone-boundary point k = (0, 0, 0.5)", "distance_to_the_next_conduction_band_eV": 0.55, "hole_mass_mₑ": 4.2, "hole_masses_by_direction_mₑ": {"along b": 2.2, "along a": 6.7, "along c": 9.2}, "hole_density_of_states_mass_mₑ": 7.9, "effective_density_of_valence_states_at_300_K_per_cm3": 5.5e+20, "valence_top_at": "near k = (0.07, 0.15, 0.01)", "distance_to_the_next_valence_band_eV": 0.0}, "structure": {"cell": {"a": 7.679, "b": 7.884, "c": 5.58}, "sites": [["Al", "4e", 0, 0, 0.2423], ["Al", "4g", 0.1519, 0.3413, 0], ["As", "4h", 0.1951, 0.6901, 0.5], ["O", "2c", 0, 0.5, 0], ["O", "4g", 0.1286, 0.9046, 0], ["O", "4h", 0.1385, 0.9143, 0.5], ["O", "8i", 0.1438, 0.2037, 0.2607]], "relaxed_in": "r²SCAN", "starting_structure": "a guess, made by putting other elements into another crystal's structure, and relaxing or resizing it with learned potentials"}, "ground_state": {"method": "r²SCAN", "program": "dft", "energy_above_hull_meV_per_atom": 0, "magnetic_order": "none"}, "run_times": {"this_property": ["r²SCAN single point with band energies, 6 runs (30 atoms, 24 k-points): from 7 s (bands at 25 k-points) to 24 s (bands at 320 k-points) on 16 vCPUs (AMD EPYC), summing to 97 s.", "r²SCAN single point with band energies (30 atoms, 24 k-points, bands at 1 k-point): 10 s on 4 vCPUs (AMD EPYC).", "BoltzTraP2, band interpolation and Boltzmann transport (30 atoms, 6 bands, 506 irreducible k-points): 15 s on 4 vCPUs (AMD EPYC).", "Together these used 28 vCPU-minutes."]}}